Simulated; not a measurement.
{"formula": "Nb2Te9", "space_group": "P-1", "property": "orbital make-up of the electronic states", "method": {"name": "r²SCAN+rVV10, with Löwdin's projections of the states", "program": "our DFT code", "known_error": "In our tests on 61 crystals, our DFT code and VASP agreed within 0.05 eV on a centre and 1 point on a share nine times in ten, but another choice of orbitals often changes a share by 10 to 60% of itself, and typically moves a centre by 0.1 eV, or by 0.3 for an early metal's d and 0.7 for a metal's p."}, "notes": ["Our DFT code projects the states on free atoms' orbitals, made orthogonal by Löwdin's method, and our own script averages over energy, so counts and shares are approximate.", "A shell's centre is the mean energy of the middle 80% of its filled states, over all its element's atoms, and its marks are the means around their 10% and 90% points. Its count includes its share of the bonds, so a formally empty shell has one too.", "Energies are from the valence-band top, and states are counted down to −17 eV. A shell may have gaps between its marks, so its centre is a mean and needn't be a level. Weight in a distant band can pull a mark far out, and the centre too.", "The shares of the highest filled and the lowest empty state are means over any states that are degenerate with them. Those within 0.3 eV can differ, since a flatter band nearby can outweigh that state.", "The rest of the states lies in shells that aren't named, such as most elements' outer s, or in no orbital, as between the atoms. Most metals' empty p shells aren't projected on, so their neighbours' counts and shares take in part of that weight.", "These states are calculated without spin–orbit coupling, which would split Te 5p.", "The remaining notes are on the crystal's structure and ground state.", "Without spin–orbit coupling, a narrow gap in r²SCAN+rVV10 of a compound of Sb, Te, Hg or Tl can be too wide as well as too narrow."], "structure": {"cell": {"a": 9.001, "b": 8.99, "c": 9.113, "alpha": 99.9, "beta": 94.48, "gamma": 92.22}, "sites": [["Nb", "2i", 0.0796, 0.1341, 0.1021], ["Nb", "2i", 0.4158, 0.4022, 0.3665], ["Te", "2i", 0.0616, 0.5932, 0.7794], ["Te", "2i", 0.076, 0.8349, 0.1736], ["Te", "2i", 0.1202, 0.2803, 0.4201], ["Te", "2i", 0.1773, 0.0157, 0.815], ["Te", "2i", 0.2347, 0.4225, 0.0908], ["Te", "2i", 0.3058, 0.6798, 0.5111], ["Te", "2i", 0.3909, 0.0866, 0.203], ["Te", "2i", 0.4565, 0.3074, 0.6518], ["Te", "2i", 0.4606, 0.6914, 0.9144]], "relaxed_in": "r²SCAN+rVV10", "starting_structure": "a guess, made by putting other elements into another crystal's structure, and relaxing or resizing it with learned potentials"}, "values": {"filled_shells": {"Nb 4d": {"electrons_per_atom": 4.4, "centre_eV": -2.2, "lower_mark_eV": null, "upper_mark_eV": -0.2}, "Te 5s": {"electrons_per_atom": 1.9, "centre_eV": -11.23, "lower_mark_eV": -13.1, "upper_mark_eV": -7.1}, "Te 5p": {"electrons_per_atom": 4.1, "centre_eV": -2.92, "lower_mark_eV": -5.6, "upper_mark_eV": -0.9}}, "shares_within_0.3_eV_of_the_valence_band_top_percent": {"Nb 4d": 61, "Te 5p": 35, "Te 5s": 1, "the rest": 2}, "shares_within_0.3_eV_of_the_conduction_band_bottom_percent": {"Te 5p": 76, "Nb 4d": 15, "Te 5s": 3, "the rest": 5}, "shares_of_the_highest_filled_state_percent": {"Nb 4d": 63, "Te 5p": 35, "the rest": 2}, "shares_of_the_lowest_empty_state_percent": {"Te 5p": 78, "Nb 4d": 13, "Te 5s": 3, "the rest": 5}}, "ground_state": {"method": "r²SCAN+rVV10", "program": "our DFT code", "energy_above_hull_meV_per_atom": 19, "magnetic_order": "none"}, "notes_on_the_results": {"notes": ["Part of Nb 4d lies far down, among the s bands, which pull its lower mark down to −7.1 eV, so that isn't given as a value."]}, "run_times": {"this_property": ["Our DFT code, r²SCAN+rVV10 single point with density of states (22 atoms, 4×4×4 k-mesh, 7×7×7 k-mesh for the density of states): 2.9 min on 16 vCPUs (AMD EPYC)."]}}